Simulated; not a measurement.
{"series": "Paramagnetic pairs with C on a site of O in β-Ga₂O₃, at the charge +1", "what_changes": "its partner (a small v is a vacancy)", "about": "These values are gathered from the members' own records, and the series may have further members that aren't given here. A pair of members is compared in the methods that have both. The methods disagree on it if two put it in opposite orders, each by more than any stated margin, and it's otherwise too close to tell if one is within that margin. Signs are counted likewise. A percentage is null where the mean size is within the margin. Agreement between methods doesn't show that they're right.", "quantities": [{"quantity": "the principal hyperfine coupling of ⁶⁹Ga, for the shell and along the axis where it's largest in HSE06, in MHz", "methods_and_checks": ["These are calculated by DFT in VASP, in HSE06, a dielectric-dependent PBE0, r²SCAN and PBEsol, all at HSE06's static structure, with no spin–orbit coupling. Even in the hybrids, a small isotropic part can be off by tens of per cent or more for that reason, as each record's tests on radicals show. Each cell has one k-point. For the same spin density a coupling goes as 1/S. Against measured couplings, HSE06's median error in size was 7% for nuclei other than transition-metal guests' own, which passed our check, and 39% for those, which missed it: d³ and d⁵ ions were too small, and the d⁷ and d⁸ ions of Co, Ni and Cu too large."], "members": [{"member": "C_O, S = 1/2", "note": "on site 1 of O's 3 kinds (3 Ga at a mean 1.91 Å in the crystal) and site 1 of O's 3 kinds (3 Ga at a mean 1.91 Å in the crystal)", "HSE06": 759.0, "DD-PBE0": 760.0, "r²SCAN": 777.0, "PBEsol": 731.0}, {"member": "Fe_Ga, S = 2", "note": "on site 2 of Ga's 2 kinds (6 O at a mean 2.00 Å in the crystal) and site 3 of O's 3 kinds (3 Ga at a mean 1.87 Å in the crystal); has opposed spins", "HSE06": 14.9, "DD-PBE0": 14.3, "r²SCAN": 23.2, "PBEsol": 31.0}, {"member": "Li_Ga, S = 1/2", "note": "on site 2 of Ga's 2 kinds (6 O at a mean 2.00 Å in the crystal) and site 2 of O's 3 kinds (4 Ga at a mean 2.01 Å in the crystal); never the lowest charge", "HSE06": 432.0, "DD-PBE0": 425.0, "r²SCAN": 450.0, "PBEsol": 537.0}, {"member": "S_O, S = 1/2", "note": "on site 1 of O's 3 kinds (3 Ga at a mean 1.91 Å in the crystal) and site 1 of O's 3 kinds (3 Ga at a mean 1.91 Å in the crystal); never the lowest charge", "HSE06": 55.3, "DD-PBE0": 54.8, "r²SCAN": 59.3, "PBEsol": 64.1}, {"member": "v_O, S = 1/2", "note": "on site 1 of O's 3 kinds (3 Ga at a mean 1.91 Å in the crystal) and site 2 of O's 3 kinds (4 Ga at a mean 2.01 Å in the crystal); never the lowest charge", "HSE06": -210.0, "DD-PBE0": -212.0, "r²SCAN": -221.0, "PBEsol": -196.0}], "agreement": {"margin": 1.0, "all methods": {"on_each_member's_sign": {"agree": 5, "disagree": 0}, "on_each_pair's_order": {"agree": 10, "disagree": 0}}, "DD-PBE0 against HSE06": {"on_each_member's_sign": {"agree": 5, "disagree": 0}, "on_each_pair's_order": {"agree": 10, "disagree": 0}, "mean_difference": -1.82, "mean_absolute_difference_as_percent_of_the_mean_size": 0.8, "mean_absolute_difference_in_changes_between_members_as_percent_of_their_mean_size": 0.7}, "r²SCAN against HSE06": {"on_each_member's_sign": {"agree": 5, "disagree": 0}, "on_each_pair's_order": {"agree": 10, "disagree": 0}, "mean_difference": 7.46, "mean_absolute_difference_as_percent_of_the_mean_size": 4.0, "mean_absolute_difference_in_changes_between_members_as_percent_of_their_mean_size": 3.1}, "PBEsol against HSE06": {"on_each_member's_sign": {"agree": 5, "disagree": 0}, "on_each_pair's_order": {"agree": 10, "disagree": 0}, "mean_difference": 23.2, "mean_absolute_difference_as_percent_of_the_mean_size": 11.7, "mean_absolute_difference_in_changes_between_members_as_percent_of_their_mean_size": 11.6}}}, {"quantity": "the principal hyperfine coupling of ¹⁷O, for the shell and along the axis where it's largest in HSE06, in MHz", "methods_and_checks": ["These are calculated by DFT in VASP, in HSE06, a dielectric-dependent PBE0, r²SCAN and PBEsol, all at HSE06's static structure, with no spin–orbit coupling. Even in the hybrids, a small isotropic part can be off by tens of per cent or more for that reason, as each record's tests on radicals show. Each cell has one k-point. For the same spin density a coupling goes as 1/S. Against measured couplings, HSE06's median error in size was 7% for nuclei other than transition-metal guests' own, which passed our check, and 39% for those, which missed it: d³ and d⁵ ions were too small, and the d⁷ and d⁸ ions of Co, Ni and Cu too large."], "members": [{"member": "C_O, S = 1/2", "note": "on site 1 of O's 3 kinds (3 Ga at a mean 1.91 Å in the crystal) and site 1 of O's 3 kinds (3 Ga at a mean 1.91 Å in the crystal)", "HSE06": -15.2, "DD-PBE0": -15.2, "r²SCAN": -16.5, "PBEsol": -15.8}, {"member": "Fe_Ga, S = 2", "note": "on site 2 of Ga's 2 kinds (6 O at a mean 2.00 Å in the crystal) and site 3 of O's 3 kinds (3 Ga at a mean 1.87 Å in the crystal); has opposed spins", "HSE06": -20.5, "DD-PBE0": -20.6, "r²SCAN": -22.7, "PBEsol": -18.5}, {"member": "Li_Ga, S = 1/2", "note": "on site 2 of Ga's 2 kinds (6 O at a mean 2.00 Å in the crystal) and site 2 of O's 3 kinds (4 Ga at a mean 2.01 Å in the crystal); never the lowest charge", "HSE06": -55.5, "DD-PBE0": -55.7, "r²SCAN": -63.7, "PBEsol": -48.1}, {"member": "S_O, S = 1/2", "note": "on site 1 of O's 3 kinds (3 Ga at a mean 1.91 Å in the crystal) and site 1 of O's 3 kinds (3 Ga at a mean 1.91 Å in the crystal); never the lowest charge", "HSE06": -23.1, "DD-PBE0": -23.1, "r²SCAN": -24.8, "PBEsol": -22.1}, {"member": "v_O, S = 1/2", "note": "on site 1 of O's 3 kinds (3 Ga at a mean 1.91 Å in the crystal) and site 2 of O's 3 kinds (4 Ga at a mean 2.01 Å in the crystal); never the lowest charge", "HSE06": -34.0, "DD-PBE0": -34.0, "r²SCAN": -34.6, "PBEsol": -34.5}], "agreement": {"margin": 1.0, "all methods": {"on_each_member's_sign": {"agree": 5, "disagree": 0}, "on_each_pair's_order": {"agree": 10, "disagree": 0}}, "DD-PBE0 against HSE06": {"on_each_member's_sign": {"agree": 5, "disagree": 0}, "on_each_pair's_order": {"agree": 10, "disagree": 0}, "mean_difference": -0.06, "mean_absolute_difference_as_percent_of_the_mean_size": 0.2, "mean_absolute_difference_in_changes_between_members_as_percent_of_their_mean_size": 0.5}, "r²SCAN against HSE06": {"on_each_member's_sign": {"agree": 5, "disagree": 0}, "on_each_pair's_order": {"agree": 10, "disagree": 0}, "mean_difference": -2.8, "mean_absolute_difference_as_percent_of_the_mean_size": 9.4, "mean_absolute_difference_in_changes_between_members_as_percent_of_their_mean_size": 17.1}, "PBEsol against HSE06": {"on_each_member's_sign": {"agree": 5, "disagree": 0}, "on_each_pair's_order": {"agree": 10, "disagree": 0}, "mean_difference": 1.86, "mean_absolute_difference_as_percent_of_the_mean_size": 7.8, "mean_absolute_difference_in_changes_between_members_as_percent_of_their_mean_size": 19.7}}}]}